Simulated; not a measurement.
{"material": "Im-3m Mo(111) on P2₁/c Ba₂Bi₂O₅(10-1)", "family": "metals on semiconductors and insulators", "design": {"substrate": "Ba2Bi2O5", "film": "Mo", "fit": 1}, "method": "One abrupt interface between two stoichiometric slabs in vacuum, at 0 K, with the film strained to the substrate. Indices are on the axes of each space group's standard setting. Each crystal was relaxed beforehand in r²SCAN+rVV10 in VASP. The learned potential PET-MAD ranked its faces and endings, and with D3 chose the arrangement, and but for magnetic metals and some other magnets set the film's thinning and inner displacements and each slab's far face, which DFT holds as they are. r²SCAN+rVV10 in our DFT code (PAW, 480 eV, dipole correction) relaxed up to 6 Å on each side of the interface, and the same atoms of each slab alone, for up to three pairs of endings. The values are those of the pair with the highest work of separation less the cost of its two cuts, which is the potential's less what the bare slabs gain in DFT. Band edges are those of the unstrained bulk crystals in HSE06, plus any spin–orbit shift from r²SCAN in VASP, lined up by the atoms' potentials in each slab's middle, and followed to the interface along any field there.", "check_against_measurements": {"summary": "The barriers were compared with published measurements on 249 pairs, whatever face was measured and with a pair's two barriers related by its measured gap, and were 0.45 eV off for electrons and 0.53 for holes (root mean square), with the largest misses on wide gaps. Their differences between two substrates under one metal beat predicting none, though for electrons only narrowly without the gaps of over 5 eV, but those between two metals on one substrate didn't: they were 0.44 eV off against 0.38, though 70% of those measured at 0.2 eV or more had the right sign. The works were compared with those of 62 pairs, mostly from liquid drops on ceramics or glass and then raised by 28% (the median by which the solid metals' calculated surface energies exceed their liquids' measured surface tensions), and were 0.76 J/m² too high on average, most of all on nitrides, SiC and diamond, and their differences were worse than predicting none (1.04 against 0.54 J/m²). The dipole is unchecked. Where two metals' barriers were calculated to differ by 0.65 eV or more, the measured difference was typically a third of that, so a ranking of metals is the calculation's, and may not hold in real contacts. The 25 electron barriers that were calculated at 0.6 eV or less, with 1.5 eV or more for holes, were 0.5 eV too low on average. About a fifth of the library was added after this comparison: most of its magnets, ordered alloys and semimetals, every crystal of over 24 atoms, and those with Pr, Nd or a noble gas. Eleven electron barriers with those metals, seven of them Cr's, were then 0.77 eV off, or 0.43 without Cr on BN, which was 2.2 eV too low. Three more were stopped unfinished.", "properties": {"electron barrier": {"bar": "missed, with an error in a change of substrate of 0.63 eV, against a bar of 0.40 and 1.31 for predicting no change", "least_change_taken_as_resolved": "0.65 eV"}, "hole barrier": {"bar": "missed, with an error in a change of substrate of 0.80 eV, against a bar of 0.40 and 1.71 for predicting no change", "least_change_taken_as_resolved": "0.8 eV"}}, "failed": {"a barrier's change between two metals on one substrate": "an error of 0.44 eV, against a bar of 0.40 and 0.38 for predicting no change", "work of separation": "an error in a change of 1.04 J/m², against a bar of 0.45 and 0.54 for predicting no change"}}, "known_limit": "Against measurements of liquid metals on crystals with a gap, this method's works of separation did worse than predicting no change. They are those of ideal, clean faces, and can be many times the measured ones, above all on diamond, SiC and nitrides.", "warnings": ["Nothing tests how far the two crystals would react in time, or whether this interface could be grown. Other faces, endings or oxygen contents can give very different values."], "caution": "Some of these results are doubtful; see the notes after them.", "substrate": {"formula": "Ba2Bi2O5", "space_group": "P2_1/c", "lattice_lengths_A": [7.339, 7.543, 6.07], "face": "(10-1)", "cells_in_the_ending": 1, "outer_planes_before_relaxing": "BaBiO, O at 0.4 Å, O at 0.8 Å, BiO at 1.2 Å", "on_the_relaxed_bare_face": "each element's outermost atom lies at a depth of 0.0 Å for Ba, 0.1 Å for O and 0.2 Å for Bi", "hse06_gap_eV": 2.73, "r2scan_rvv10_gap_without_spin_orbit_coupling_eV": 2.18, "spin_orbit_coupling_included": true, "bare_ionisation_energy_eV": 4.57, "bare_electron_affinity_eV": 1.84}, "film": {"formula": "Mo", "space_group": "Im-3m", "lattice_lengths_A": [3.149, 3.149, 3.149], "face": "(111)", "cells_in_the_ending": 1, "outer_planes_before_relaxing": "Mo, Mo at 0.9 Å, Mo at 1.8 Å, Mo at 2.7 Å", "note": "The lattice lengths are the unstrained crystal's, and the bare levels the strained film's.", "bare_work_function_eV": 4.01}, "fit": "4 cells of Mo(111) on 1 of Ba₂Bi₂O₅(10-1), with [1-21] along [010], in 65.0 Å² and 124 atoms; the film is strained by −2.2% and −3.2% in the plane and +2.5% along its normal", "values": {"electron_barrier_eV": -0.04, "hole_barrier_eV": 2.76, "work_of_separation_J_per_m2": 2.36, "shortest_distance_across_A": 1.88, "interface_dipole_eV": 2.2}, "standard_errors": {"electron_barrier_eV": 0.2, "hole_barrier_eV": 0.2, "interface_dipole_eV": 0.2}, "definitions": {"electron_barrier_eV": "The substrate's conduction edge less the Fermi level.", "hole_barrier_eV": "The Fermi level less the substrate's valence edge.", "work_of_separation_J_per_m2": "The energy to part the interface into two relaxed slabs, with the film still strained.", "shortest_distance_across_A": "The shortest distance between an atom of the substrate and one of the film.", "interface_dipole_eV": "How far joining raises the film's levels against the substrate's, from where a common vacuum level puts them.", "standard_errors": "Rough allowances for tied endings, a field in a slab, charge in r²SCAN's bands or a semimetal's gap on the k-mesh. They aren't statistical, and leave out the method's own error."}, "search": ["the learned potential PET-MAD, with D3's dispersion, relaxed 32 placings, and has a work of separation of 2.51 J/m² for this one", "Ba₂Bi₂O₅ ends, before relaxing and in one cell of its face, in BaBiO, O at 0.4 Å, O at 0.8 Å, BiO at 1.2 Å"], "other_endings": [], "bonding": "shortest distance across 1.88 Å (Mo–O, the film's atom first); contacts within 1.17 times their covalent radii and 0.7 Å of both atoms' shortest: Mo–O 9.2 per nm² at 1.88–2.04 Å, Mo–Bi 3.1 per nm² at 2.85–2.97 Å", "structure": {"cell_A": [[7.543, 0.0, 0.0], [0.0, 8.62, 0.0], [0.0, 0.0, 46.08]], "symbols": "O Ba Bi O O O Bi Ba O O Ba Bi O O O Bi Ba O O Ba Bi O O O Bi Ba O O Ba Bi O O O Bi Ba O O Ba Bi O O O Bi Ba O O Ba Bi O O O Bi Ba O O Ba Bi O O O Bi Ba O O Ba Bi O O O Bi Ba O Mo Mo Mo Mo Mo Mo Mo Mo Mo Mo Mo Mo Mo Mo Mo Mo Mo Mo Mo Mo Mo Mo Mo Mo Mo Mo Mo Mo Mo Mo Mo Mo Mo Mo Mo Mo Mo Mo Mo Mo Mo Mo Mo Mo Mo Mo Mo Mo Mo Mo Mo Mo", "substrate_atoms": 72, "positions_from_the_learned_potential_A": [[1.46, 0.68, 7.23], [0.66, 6.76, 7.12], [2.48, 2.46, 7.34], [2.98, 6.43, 7.63], [0.32, 4.0, 7.73], [4.26, 1.75, 8.21], [4.59, 5.37, 8.27], [6.76, 1.45, 8.47], [5.86, 7.02, 8.45], [1.99, 2.58, 9.48], [3.18, 8.35, 9.43], [0.83, 4.32, 9.78], [0.63, 8.16, 9.94], [3.93, 5.55, 10.27], [6.84, 3.18, 10.58], [6.62, 7.07, 10.75], [4.31, 2.9, 11.01], [5.5, 0.2, 11.03], [1.77, 4.08, 12.07], [0.58, 1.34, 12.11], [2.85, 5.86, 12.35], [3.11, 1.11, 12.5], [0.0, 7.27, 12.83], [4.44, 4.82, 13.17], [4.69, 0.07, 13.32], [6.96, 4.58, 13.55], [5.77, 1.85, 13.59], [2.0, 5.74, 14.61], [3.19, 3.0, 14.65], [0.92, 7.52, 14.89], [0.66, 2.77, 15.04], [3.77, 0.31, 15.37], [6.88, 6.48, 15.71], [6.62, 1.73, 15.86], [4.35, 6.24, 16.09], [5.54, 3.51, 16.13], [1.77, 7.4, 17.15], [0.58, 4.66, 17.19], [2.85, 0.56, 17.43], [3.11, 4.43, 17.58], [0.0, 1.97, 17.91], [4.44, 8.14, 18.25], [4.69, 3.39, 18.4], [6.96, 7.9, 18.63], [5.77, 5.17, 18.67], [2.0, 0.44, 19.69], [3.19, 6.33, 19.73], [0.92, 2.22, 19.97], [0.66, 6.09, 20.12], [3.77, 3.64, 20.45], [6.88, 1.18, 20.79], [6.62, 5.05, 20.94], [4.43, 1.0, 21.19], [5.42, 6.81, 21.15], [1.75, 2.28, 22.62], [0.63, 8.03, 22.35], [2.89, 3.99, 22.37], [3.13, 7.8, 22.72], [7.17, 5.55, 23.01], [4.45, 3.21, 23.48], [4.94, 6.84, 23.29], [7.16, 3.35, 24.44], [5.75, 0.08, 23.41], [1.45, 3.92, 26.27], [3.46, 1.02, 24.8], [1.26, 6.74, 26.57], [1.44, 1.13, 26.35], [4.69, 7.43, 26.15], [5.96, 5.3, 27.13], [6.65, 0.14, 26.2], [3.9, 4.72, 25.78], [5.11, 2.54, 26.3], [1.42, 4.63, 38.96], [0.17, 6.79, 38.23], [6.46, 4.63, 37.43], [1.43, 4.63, 36.43], [0.17, 6.79, 35.5], [6.46, 4.63, 34.6], [1.43, 4.64, 33.63], [0.17, 6.79, 32.68], [6.46, 4.64, 31.78], [1.4, 4.65, 30.86], [0.15, 6.76, 29.86], [6.41, 4.64, 28.9], [1.38, 4.35, 28.06], [1.42, 0.32, 38.96], [0.17, 2.48, 38.23], [6.46, 0.32, 37.43], [1.43, 0.32, 36.43], [0.17, 2.48, 35.5], [6.46, 0.32, 34.6], [1.43, 0.33, 33.63], [0.18, 2.48, 32.71], [6.46, 0.32, 31.79], [1.42, 0.31, 30.88], [0.16, 2.49, 29.92], [6.45, 0.32, 29.04], [1.47, 0.57, 28.1], [5.2, 6.79, 38.96], [3.94, 0.33, 38.23], [2.69, 6.79, 37.43], [5.2, 6.79, 36.43], [3.94, 0.32, 35.5], [2.69, 6.79, 34.6], [5.2, 6.79, 33.63], [3.94, 0.32, 32.69], [2.69, 6.79, 31.75], [5.21, 6.78, 30.83], [3.93, 0.33, 29.92], [2.7, 6.79, 28.98], [5.08, 6.92, 27.98], [5.2, 2.48, 38.96], [3.94, 4.64, 38.23], [2.69, 2.48, 37.43], [5.2, 2.48, 36.43], [3.94, 4.64, 35.5], [2.69, 2.48, 34.6], [5.2, 2.48, 33.63], [3.94, 4.64, 32.68], [2.69, 2.48, 31.79], [5.24, 2.49, 30.9], [3.96, 4.64, 29.87], [2.78, 2.49, 29.14], [5.21, 2.4, 28.14]], "relaxed_positions_A": [[1.46, 0.68, 7.23], [0.66, 6.76, 7.12], [2.48, 2.46, 7.34], [2.98, 6.43, 7.63], [0.32, 4.0, 7.73], [4.26, 1.75, 8.21], [4.59, 5.37, 8.27], [6.76, 1.45, 8.47], [5.86, 7.02, 8.45], [1.99, 2.58, 9.48], [3.18, 8.35, 9.43], [0.83, 4.32, 9.78], [0.63, 8.16, 9.94], [3.93, 5.55, 10.27], [6.84, 3.18, 10.58], [6.62, 7.07, 10.75], [4.31, 2.9, 11.01], [5.5, 0.2, 11.03], [1.77, 4.08, 12.07], [0.58, 1.34, 12.11], [2.85, 5.86, 12.35], [3.11, 1.11, 12.5], [0.0, 7.27, 12.83], [4.44, 4.82, 13.17], [4.69, 0.07, 13.32], [6.96, 4.58, 13.55], [5.77, 1.85, 13.59], [2.0, 5.74, 14.61], [3.19, 3.0, 14.65], [0.92, 7.52, 14.89], [0.66, 2.77, 15.04], [3.77, 0.31, 15.37], [6.88, 6.48, 15.71], [6.62, 1.73, 15.86], [4.35, 6.24, 16.09], [5.54, 3.51, 16.13], [1.77, 7.4, 17.15], [0.58, 4.66, 17.19], [2.85, 0.56, 17.43], [3.11, 4.43, 17.58], [0.0, 1.97, 17.91], [4.44, 8.14, 18.25], [4.69, 3.39, 18.4], [6.96, 7.9, 18.63], [5.77, 5.17, 18.67], [2.0, 0.44, 19.69], [3.19, 6.33, 19.73], [0.92, 2.22, 19.97], [0.66, 6.09, 20.12], [3.77, 3.64, 20.45], [6.88, 1.18, 20.79], [6.62, 5.05, 20.94], [4.42, 1.0, 21.21], [5.43, 6.79, 21.13], [1.75, 2.28, 22.48], [0.63, 8.02, 22.38], [2.87, 4.01, 22.36], [3.15, 7.76, 22.58], [7.15, 5.53, 22.99], [4.42, 3.22, 23.46], [4.91, 6.83, 23.29], [7.17, 3.33, 24.42], [5.73, 0.07, 23.38], [1.38, 4.23, 26.17], [3.57, 1.03, 24.85], [1.44, 6.76, 26.16], [1.52, 0.77, 26.25], [4.68, 7.43, 26.06], [6.0, 5.37, 27.17], [6.73, 0.06, 26.17], [3.98, 4.64, 25.83], [5.27, 2.51, 26.28], [1.36, 4.61, 38.94], [0.11, 6.77, 38.2], [6.4, 4.61, 37.41], [1.37, 4.61, 36.41], [0.11, 6.77, 35.48], [6.4, 4.61, 34.57], [1.37, 4.61, 33.6], [0.12, 6.77, 32.68], [6.41, 4.62, 31.77], [1.36, 4.61, 30.85], [0.12, 6.76, 29.92], [6.38, 4.63, 28.92], [1.34, 4.41, 28.07], [1.36, 0.3, 38.94], [0.11, 2.46, 38.2], [6.4, 0.3, 37.41], [1.37, 0.3, 36.41], [0.11, 2.46, 35.48], [6.4, 0.3, 34.57], [1.37, 0.3, 33.6], [0.13, 2.46, 32.71], [6.41, 0.3, 31.79], [1.38, 0.29, 30.86], [0.13, 2.47, 29.92], [6.43, 0.29, 28.99], [1.49, 0.46, 28.15], [5.13, 6.77, 38.94], [3.88, 0.3, 38.2], [2.62, 6.77, 37.41], [5.14, 6.77, 36.41], [3.88, 0.3, 35.48], [2.63, 6.77, 34.57], [5.14, 6.77, 33.6], [3.9, 0.3, 32.7], [2.65, 6.76, 31.75], [5.13, 6.77, 30.81], [3.92, 0.29, 29.92], [2.59, 6.74, 28.9], [4.99, 6.97, 27.92], [5.13, 2.46, 38.94], [3.88, 4.61, 38.2], [2.62, 2.46, 37.41], [5.14, 2.46, 36.41], [3.88, 4.61, 35.48], [2.63, 2.46, 34.57], [5.14, 2.46, 33.6], [3.89, 4.61, 32.69], [2.65, 2.46, 31.75], [5.19, 2.45, 30.88], [3.92, 4.63, 29.89], [2.69, 2.48, 29.09], [5.2, 2.37, 28.15]], "largest_force_eV_per_A": 0.064}, "notes_on_the_results": {"warnings": ["The Fermi level has reached r²SCAN's own conduction band, whose carriers hold it back, so the barriers are less sure. The edges are read just behind the relaxed atoms.", "A negative barrier's size isn't reliable, since the edges were corrected after the charge had settled, and the k-mesh misses the band's extremum. It means that there is little or no barrier, and that the other is about the gap.", "The joined cell has rearranged, moving an atom of O in Ba₂Bi₂O₅ by 1.8 Å, and another search could end elsewhere.", "The crystals have begun to react or mix, and the values include that. These atoms have lost at least half of their shortest bonds to their own crystal, and are bonded to the other: 2 O of Ba₂Bi₂O₅ (from Bi to Mo)."]}, "run_times": ["structure search with the learned potential PET-MAD and D3 (124 atoms): 448 s on 16 vCPUs (AMD EPYC).", "r²SCAN+rVV10 potentials and edges of a bulk crystal in our DFT code (18 atoms): 12 s on 16 vCPUs (Intel Xeon).", "HSE06 band edges of a bulk crystal in our DFT code (18 atoms): 12 s on 60 vCPUs (AMD EPYC).", "r²SCAN+rVV10 relaxation of a slab in our DFT code, 3 runs (52 to 124 atoms): 70 to 449 s each on 16 vCPUs (Intel Xeon).", "r²SCAN+rVV10 single point of a slab in our DFT code, 3 runs (52 to 124 atoms): 66 to 443 s each on 16 vCPUs (Intel Xeon)."]}